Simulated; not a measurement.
{"formula": "RaMnBi2", "space_group": "I4/mmm", "property": "magnetic ground state among collinear orders", "method": {"name": "r²SCAN+rVV10", "program": "dft", "known_error": "On metals of V to Ni other than oxides and halides in our tests, it told rightly whether a magnet has a net moment or is an antiferromagnet in 82 of 96, made strong magnets' net moments 14% too large on average, and gave moments to 13 of 22 that have no magnetic order."}, "notes": ["The moments are spins alone, and a site's is that within a sphere whose radius is about 0.4 of its atom's shortest bond.", "The values with spin–orbit coupling rest on a further run, with no atom moved and the spins started along c. All the others leave it out.", "Nearly all the compounds of Ra from which the hull is built are copies of like elements' compounds, so a missing competing phase is likelier than usual.", "Plain r²SCAN's moments in the antiferromagnetic metals that we tested were about right where the measured ones are large, but 1 to 2 μB too high where those are about 2 μB or less. Plain r²SCAN also gives moments, small or large, to many metals that have no magnetic order."], "caution": "Some of these results are doubtful; see the notes after them.", "structure": {"cell": {"a": 4.643, "c": 25.319}, "sites": [["Ra", "4e", 0, 0, 0.1146], ["Mn", "4d", 0, 0.5, 0.25], ["Bi", "4c", 0, 0.5, 0], ["Bi", "4e", 0, 0, 0.3157]], "relaxed_in": "r²SCAN+rVV10", "starting_structure": "a guess, made by putting other elements into another crystal's structure, with its cell estimated from like compounds, by learned potentials and a fit to DFT's volumes"}, "values": {"magnetic_order": "antiferromagnetic", "kind_of_order_is_decided_in_this_method": true, "net_moment_μB_per_formula_unit": 0.0, "site_moments_μB": {"Mn": [4.31, -4.31]}, "with_spin_orbit": {"sizes_of_spin_moments_μB": {"Mn": 4.31}}, "without_it_on_the_same_k_points": {"sizes_of_spin_moments_μB": {"Mn": 4.31}}, "list_of_orders": [{"order": "the ground state's order (spins opposed in all of the Mn–Mn pairs at 3.31 Å and all at 12.65 Å)", "energy_meV_per_magnetic_atom": -242}, {"order": "spins opposed in all of the Mn–Mn pairs at 3.31 Å and none at 12.65 Å", "energy_meV_per_magnetic_atom": -241}, {"order": "spins opposed in half of the Mn–Mn pairs at 3.31 Å and all at 12.65 Å", "energy_meV_per_magnetic_atom": -180}, {"order": "spins opposed in half of the Mn–Mn pairs at 3.31 Å and none at 12.65 Å", "energy_meV_per_magnetic_atom": -180}, {"order": "parallel spins", "energy_meV_per_magnetic_atom": 0}]}, "ground_state": {"method": "r²SCAN+rVV10", "program": "dft", "energy_above_hull_meV_per_atom": 0}, "notes_on_the_results": {"notes": ["By their coarse meshes of k-points, the list's energies can be several meV off.", "Spins are opposed in all of the Mn–Mn pairs at 3.28 Å and in none at 4.64 Å. The spins form alternating (101) layers, 2.3 Å apart.", "This is the lowest state found from seven collinear starts. The list's distances and energies, per Mn, are from rougher runs with fewer k-points, on the structure relaxed from parallel spins. With the two compared states relaxed and with the full k-points, this state lies 256 meV per Mn below parallel spins. The list leaves out further states, from −154 up.", "The ground state's bands, in r²SCAN+rVV10, touch or overlap only slightly, and that functional can close a real gap."]}}